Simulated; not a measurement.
{"title": "H dissolved in TiN, between its sites and at its vacancies", "series": ["H in conducting nitrides, at vacancies", "H in conducting nitrides, between the sites", "Light impurities in TiN, at N vacancies", "Light impurities in TiN, at Ti vacancies", "Light impurities in TiN, between the sites"], "method": "Plane-wave PAW DFT in VASP 6.6.1, in a neutral periodic cell of the ideal crystal, of fixed size, with no spin–orbit coupling. The supercells have no spin, though PBEsol tested the guest's main structures for a moment. The learned potentials PET-OMat-S 1.0 and PET-MAD-S 1.6 proposed structures and shaped the optimiser's steps, and give none of the values. r²SCAN relaxed them with quicker settings: a coarse 2×2×2 k-mesh, a smearing of 0.2 eV, a cutoff of 400 eV, and softer PAW datasets, some with fewer semicore shells. Those also gave the guest's force constants, by central differences with the host held still. Its final energies are single points at 500 eV, with the recommended or harder datasets, on a 5×5×5 mesh in the coarse mesh's density (Harris's energy), extrapolated from a smearing of 0.1 eV to none. For those each structure was given any symmetry that it had within 0.1 Å, and stretched to those datasets' lattice, which was relaxed at 800 eV. r²SCAN+rVV10, PBEsol and RPBE gave single points at those structures on the coarse mesh, stretched to each one's own lattice (for r²SCAN+rVV10 only to first order, by the pressure), and take r²SCAN's correction for the mesh and its force constants. Each relaxed its own gases and elements.", "search": "Each potential relaxed the guest from starts all over the crystal and within 2.8 Å of each vacancy, and shook the lowest forms. Forms with a neighbour of another element in the vacancy, and the guest at that neighbour's site, were also sought. r²SCAN screened the unlike low ones by single points, and relaxed the likeliest. A lower form can be missed, and the guest meets no other defect or guest. Twenty random cases were searched again, harder and from another seed but with the same potentials. They gave no lower interstitial, and one trap that was 0.04 eV lower. ", "definitions": "A solution energy is that of putting one guest atom in the crystal, in the lowest form found, and is positive where that costs energy. It's static unless it has the zero-point energies, of the guest and the gas alone. At a vacancy the guest may take the empty site or lie beside it, and the removed atom joins its own pure element (N₂ gas; hexagonal close-packed Ti), so those energies are lower in a crystal that is poor in that element, and the sites are not for one equilibrium. A binding energy is that gained when an interstitial guest meets a vacancy that is already there. A solubility is the guests per host atom in equilibrium with 1 bar of each named gas, for an ideal gas and guests that don't meet. Above about −2 it only says how far the guest's activity must fall for the solution to be dilute, and any compound that the guest forms with the host would cap it. Values at a temperature count the guest's own harmonic vibrations and its equivalent places, but not the host's vibrations, expansion, melting or changes of phase, which can be worth a decade or two. A relaxation volume is the defect's swelling of the crystal at a fixed shape: the rise in the cell's pressure times its volume, over the bulk modulus for an even scaling of the perfect crystal. A free crystal's can differ much where the crystal is anisotropic or its atoms shift under pressure, and a small one even in sign. The strain energy is roughly what the even swelling would release, and hasn't been taken off.", "known_errors": "We found no sound measurement for this sort of guest and host, so these values are unchecked. In tests, a still finer mesh moved solution and binding energies by up to 0.07 eV (6%) in eight cases, harder datasets at 600 eV by up to 0.04 eV (1%) in six, and a self-consistent density moved five solution energies by up to 0.03 eV (1%). Seventeen metals' vacancies were within 3% of a second program's. The fine mesh's own correction can be 0.6 eV (20 to 60%), so the other methods, which borrow it, aren't wholly independent. The cell's size wasn't tested. Relaxation volumes come from the coarse mesh, and were up to 12% off for five interstitials, and probably about 20% for copper's vacancy, though one doubtful test gave 50%.", "host": {"name": "TiN", "structure": "rock salt", "space_group": "Fm-3m (225)", "r²SCAN lattice constants, Å": [4.239, 4.239, 4.239], "r²SCAN bulk modulus, under a uniform stretch with no relaxation, GPa": 293, "supercell": "128 sites, about 12 Å or more from their images", "formation energy, eV per atom": {"r²SCAN": -1.93, "r²SCAN+rVV10": -2.02, "PBEsol": -1.93, "RPBE": -1.51}, "r²SCAN mean Bader charges, e": {"Ti": 1.81, "N": -1.81}}, "forms": {"as an interstitial": {"solution energy, eV": {"from H₂ gas": {"static": {"r²SCAN": 2.43, "r²SCAN+rVV10": 2.41, "PBEsol": 2.23, "RPBE": 2.45}, "with zero-point energies": {"r²SCAN": 2.54, "r²SCAN+rVV10": 2.52, "PBEsol": 2.35, "RPBE": 2.56}}}, "agreement": "r²SCAN, r²SCAN+rVV10, PBEsol and RPBE put the static solution energy from H₂ gas from 2.23 to 2.45 eV, a spread of 9% of r²SCAN's value.", "log₁₀ of the solubility in this form": {"under H₂": {"100 °C": {"r²SCAN": -37.1, "r²SCAN+rVV10": -36.8, "PBEsol": -34.5, "RPBE": -37.4}, "400 °C": {"r²SCAN": -22.2, "r²SCAN+rVV10": -22.0, "PBEsol": -20.7, "RPBE": -22.1}, "800 °C": {"r²SCAN": -15.2, "r²SCAN+rVV10": -15.1, "PBEsol": -14.2, "RPBE": -15.1}}}, "r²SCAN's lowest form": {"form": "The guest lies 1.84 Å from the nearest site, which is one of N.", "guest's nearest atoms' distances, Å": {"Ti": [1.8, 1.8, 1.8, 1.8], "N": [1.96, 1.96, 1.96, 1.96]}, "guest's Bader charge, e": -0.36, "guest's Bader volume, Å³": 2.9, "quanta of the guest's vibrations, meV": [164, 164, 164], "relaxation volume, Å³": 3.4, "strain energy of the fixed cell, eV": 0.01, "atoms around the guest (x y z from it, Å)": "Ti -1.04 -1.04 1.04; Ti -1.04 1.04 -1.04; Ti 1.04 -1.04 -1.04; Ti 1.04 1.04 1.04; N -1.13 -1.13 -1.13; N -1.13 1.13 1.13; N 1.13 -1.13 1.13; N 1.13 1.13 -1.13"}, "other low forms": [{"static energy over that form, eV": {"r²SCAN": 0.14, "r²SCAN+rVV10": 0.16, "PBEsol": 0.09, "RPBE": 0.03}, "in r²SCAN": {"form": "The guest lies 1.0 Å from the nearest site, which is one of N.", "guest's nearest atoms' distances, Å": {"N": [1.05]}, "guest's Bader charge, e": 0.22, "guest's Bader volume, Å³": 1.9, "quanta of the guest's vibrations, meV": [147, 147, 340], "relaxation volume, Å³": 4.5, "strain energy of the fixed cell, eV": 0.02, "atoms around the guest (x y z from it, Å)": "N -0.60 0.60 -0.60; Ti -0.62 -1.71 -0.62; Ti -0.62 0.62 1.71; Ti 1.71 0.62 -0.62; N 1.53 0.59 1.53; N 1.53 -1.53 -0.59; N -0.59 -1.53 1.53; Ti 1.53 -1.53 1.53; Ti -2.75 0.58 -0.58; Ti -0.58 0.58 -2.75; Ti -0.58 2.75 -0.58; N -0.58 2.70 1.55; N -0.58 -1.55 -2.70; N 1.55 2.70 -0.58; N 1.55 0.58 -2.70; N -2.70 -1.55 -0.58; N -2.70 0.58 1.55; Ti 1.54 2.69 1.54; Ti 1.54 -1.54 -2.69; Ti -2.69 -1.54 1.54"}}]}, "at the N vacancy": {"lone vacancy's formation energy, eV": {"r²SCAN": 3.05, "r²SCAN+rVV10": 3.25, "PBEsol": 2.83, "RPBE": 2.11}, "solution energy, with the making of the vacancy, eV": {"from H₂ gas": {"static": {"r²SCAN": 2.66, "r²SCAN+rVV10": 2.8, "PBEsol": 2.27, "RPBE": 1.91}, "with zero-point energies": {"r²SCAN": 2.68, "r²SCAN+rVV10": 2.82, "PBEsol": 2.3, "RPBE": 1.93}}}, "binding energy, eV": {"static": {"r²SCAN": 2.83, "r²SCAN+rVV10": 2.86, "PBEsol": 2.79, "RPBE": 2.66}, "with zero-point energies": {"r²SCAN": 2.92, "r²SCAN+rVV10": 2.95, "PBEsol": 2.88, "RPBE": 2.74}}, "agreement": "r²SCAN, r²SCAN+rVV10, PBEsol and RPBE put the static binding energy from 2.66 to 2.86 eV, a spread of 7% of r²SCAN's value.", "log₁₀ of the vacancies per host atom that would trap half of the guests": {"100 °C": {"r²SCAN": -39.4, "r²SCAN+rVV10": -39.9, "PBEsol": -38.9, "RPBE": -37.0}, "400 °C": {"r²SCAN": -21.9, "r²SCAN+rVV10": -22.2, "PBEsol": -21.6, "RPBE": -20.5}, "800 °C": {"r²SCAN": -13.8, "r²SCAN+rVV10": -14.0, "PBEsol": -13.5, "RPBE": -12.8}}, "in r²SCAN": {"form": "The guest is on a site of N, 0.0 Å from its centre.", "guest's nearest atoms' distances, Å": {"Ti": [2.18, 2.18, 2.18, 2.18, 2.18, 2.18]}, "guest's Bader charge, e": -0.85, "guest's Bader volume, Å³": 7.1, "quanta of the guest's vibrations, meV": [105, 105, 105], "relaxation volume, Å³": 0.2, "strain energy of the fixed cell, eV": 0.0, "atoms around the guest (x y z from it, Å)": "Ti -2.18 0.00 0.00; Ti 0.00 -2.18 0.00; Ti 0.00 0.00 2.18; Ti 0.00 0.00 -2.18; Ti 0.00 2.18 0.00; Ti 2.18 0.00 0.00; N 0.00 2.11 2.11; N 0.00 -2.11 -2.11; N 2.11 0.00 2.11; N 2.11 -2.11 0.00; N -2.11 0.00 -2.11; N -2.11 2.11 0.00; N 2.11 2.11 0.00; N 2.11 0.00 -2.11; N 0.00 2.11 -2.11; N -2.11 -2.11 0.00; N -2.11 0.00 2.11; N 0.00 -2.11 2.11"}}, "at the Ti vacancy": {"lone vacancy's formation energy, eV": {"r²SCAN": 3.05, "r²SCAN+rVV10": 3.24, "PBEsol": 3.66, "RPBE": 2.8}, "solution energy, with the making of the vacancy, eV": {"from H₂ gas": {"static": {"r²SCAN": 3.65, "r²SCAN+rVV10": 3.79, "PBEsol": 3.99, "RPBE": 3.44}, "with zero-point energies": {"r²SCAN": 3.8, "r²SCAN+rVV10": 3.94, "PBEsol": 4.15, "RPBE": 3.6}}}, "binding energy, eV": {"static": {"r²SCAN": 1.84, "r²SCAN+rVV10": 1.86, "PBEsol": 1.91, "RPBE": 1.81}, "with zero-point energies": {"r²SCAN": 1.8, "r²SCAN+rVV10": 1.82, "PBEsol": 1.87, "RPBE": 1.77}}, "agreement": "r²SCAN, r²SCAN+rVV10, PBEsol and RPBE put the static binding energy from 1.81 to 1.91 eV, a spread of 5% of r²SCAN's value.", "log₁₀ of the vacancies per host atom that would trap half of the guests": {"100 °C": {"r²SCAN": -25.1, "r²SCAN+rVV10": -25.4, "PBEsol": -26.0, "RPBE": -24.6}, "400 °C": {"r²SCAN": -14.3, "r²SCAN+rVV10": -14.5, "PBEsol": -14.8, "RPBE": -13.9}, "800 °C": {"r²SCAN": -9.3, "r²SCAN+rVV10": -9.4, "PBEsol": -9.5, "RPBE": -8.9}}, "in r²SCAN": {"form": "The guest lies 1.05 Å from the nearest site, which is one of Ti. Site with no atom of its own within 0.7 Å: Ti (1.0 Å from the guest).", "guest's nearest atoms' distances, Å": {"N": [1.03]}, "guest's Bader charge, e": 0.49, "guest's Bader volume, Å³": 2.2, "quanta of the guest's vibrations, meV": [89, 89, 398], "relaxation volume, Å³": -1.0, "strain energy of the fixed cell, eV": 0.0, "atoms around the guest (x y z from it, Å)": "N -1.03 0.00 0.00; N 1.04 2.18 0.00; N 1.04 0.00 -2.18; N 1.04 0.00 2.18; N 1.04 -2.18 0.00; Ti -1.04 0.00 -2.18; Ti -1.04 2.18 0.00; Ti -1.04 -2.18 0.00; Ti -1.04 0.00 2.18; Ti 1.04 2.07 2.07; Ti 1.04 -2.07 -2.07; Ti 1.04 2.07 -2.07; Ti 1.04 -2.07 2.07; N -1.07 2.12 -2.12; N -1.07 -2.12 2.12; N -1.07 2.12 2.12; N -1.07 -2.12 -2.12; N 3.23 0.00 0.00; Ti -3.23 0.00 0.00"}}}, "run_times": ["a perfect crystal, relaxed in r²SCAN in VASP, 3 runs (2 atoms): 111 to 251 s each on 32 vCPUs (AMD EPYC).", "a perfect crystal, relaxed in PBEsol in VASP, 2 runs (2 atoms): 52 to 151 s each on 32 vCPUs (AMD EPYC).", "a perfect crystal, relaxed in RPBE in VASP, 2 runs (2 atoms): 71 to 138 s each on 32 vCPUs (AMD EPYC).", "a perfect crystal, relaxed in r²SCAN+rVV10 in VASP, 2 runs (2 atoms): 106 to 262 s each on 32 vCPUs (AMD EPYC).", "a reference gas, relaxed in r²SCAN in VASP, with its vibrations, 2 runs (2 atoms): 197 to 351 s each on 16 vCPUs (AMD EPYC).", "a reference gas, relaxed in PBEsol in VASP, with its vibrations, 2 runs (2 atoms): 131 to 195 s each on 16 vCPUs (AMD EPYC).", "a reference gas, relaxed in RPBE in VASP, with its vibrations, 2 runs (2 atoms): 90 to 185 s each on 16 vCPUs (AMD EPYC).", "a reference gas, relaxed in r²SCAN+rVV10 in VASP, with its vibrations, 2 runs (2 atoms): 550 to 1,448 s each on 16 vCPUs (AMD EPYC).", "single points in r²SCAN and r²SCAN+rVV10 in VASP, with Bader charges by critic2, and r²SCAN's levels on the fine mesh, 9 runs (127 to 129 atoms): 2,379 to 4,684 s each on 32 vCPUs (AMD EPYC, Intel Xeon).", "a PBEsol single point in VASP, on the coarse mesh, 9 runs (127 to 129 atoms): 769 to 1,249 s each on 16 vCPUs (AMD EPYC, Intel Xeon).", "a RPBE single point in VASP, on the coarse mesh, 9 runs (127 to 129 atoms): 1,191 to 3,104 s each on 16 vCPUs (AMD EPYC, Intel Xeon).", "a search for forms and paths with the learned potential PET-OMat-S 1.0, which only proposes structures (129 atoms): 922 s on 8 vCPUs (AMD EPYC).", "a search for forms and paths with the learned potential PET-MAD-S 1.6, which only proposes structures (129 atoms): 2,458 s on 8 vCPUs (AMD EPYC).", "the choice of the next runs, with any further paths from the learned potential PET-OMat-S 1.0, 9 runs: 1 to 135 s each on 4 vCPUs (AMD EPYC, Intel Xeon).", "a r²SCAN single point in VASP, to screen a proposed structure, 15 runs (129 atoms): 821 to 1,209 s each on 16 vCPUs (AMD EPYC, Intel Xeon).", "a r²SCAN relaxation in VASP, with the guest's force constants, 4 runs (128 to 129 atoms): 2,430 to 2,623 s each on 32 vCPUs (AMD EPYC).", "a r²SCAN search for a saddle in VASP, with the guest's force constants and a descent to its ends, 3 runs (129 atoms): 3,570 to 4,542 s each on 32 vCPUs (AMD EPYC).", "PBEsol single points in VASP, with and without spin, 4 runs (128 to 129 atoms): 2,478 to 3,278 s each on 16 vCPUs (AMD EPYC).", "a search for single sites' forms with the learned potential PET-MAD-S 1.6, which only proposes structures, 2 runs (127 atoms): 473 to 630 s each on 4 vCPUs (AMD EPYC).", "a search for single sites' forms with the learned potential PET-OMat-S 1.0, which only proposes structures, 2 runs (127 atoms): 373 to 538 s each on 4 vCPUs (AMD EPYC).", "a r²SCAN relaxation in VASP, 2 runs (127 atoms): 1,274 to 1,331 s each on 32 vCPUs (AMD EPYC).", "a search for the guest's forms at a vacancy with the learned potential PET-OMat-S 1.0, which only proposes structures, 4 runs (128 atoms): 175 to 212 s each on 8 vCPUs (AMD EPYC).", "a search for the guest's forms at a vacancy with the learned potential PET-MAD-S 1.6, which only proposes structures, 2 runs (128 atoms): 229 to 285 s each on 8 vCPUs (AMD EPYC)."]}